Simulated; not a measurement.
{"step": "H2* + Cl* → HCl* + H*", "face": "β-Mo₂N(001)", "method": "r²SCAN+rVV10 single points in two plane-wave PAW programs, our DFT code and VASP 6.6.1 (at 600 eV, mostly on its GW or hard potentials, with real-space projectors and from a rough start in RPBE), on a saddle and the minima on its two sides, as rev-vdW-DF2 made them from a learned potential's path. They share the slab of 108 atoms, the k-mesh and the smearing. Both values are without spin, so that they can be compared. rev-vdW-DF2 found no moment at the saddle, though r²SCAN may have a lower, magnetic state. The minima needn't be the lowest states of the reactants and products, and a star marks what is adsorbed. This tests the programs, and says nothing of the functional's own error.", "bonded": {"before": "H to 1 Mo (×2); Cl to 2 Mo", "top": "H to 2 Mo; Cl to 1 Mo", "after": "H to 3 Mo; Cl to 1 Mo"}, "top_above_the_minimum_before_it_eV": {"our DFT code": 1.886, "VASP": 1.877, "difference": "0.009 eV, 0.5% of their mean size"}, "top_above_the_minimum_after_it_eV": {"our DFT code": 0.03, "VASP": 0.03, "difference": "0.000 eV, of values near zero"}, "run_times": ["r²SCAN+rVV10 single point on a slab in our DFT code, with a search for lower electronic states, 3 runs (111 atoms): 257 to 401 s each on 16 vCPUs (AMD EPYC, Intel Xeon)."]}